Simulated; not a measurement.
{"reaction": "Si(CH3)2(N(CH3)2)2 + Si(CH3)(OSiH3)3 → Si(CH3)3(N(CH3)2) + Si(OSiH3)3(N(CH3)2)", "site": "Si(CH3)(OSiH3)3 stands for a methyl. The surface is a low-k SiOCH.", "what": "Exchange. It breaks Si–N and Si–C, and makes Si–C and Si–N.", "about": "In area-selective deposition, unwanted growth often starts at a few sites or flaws of the surface that should stay bare. This is one first reaction at such a site, of a precursor, a fragment of one, an inhibitor, a co-reactant or a by-product. The second reactant is a small molecule that stands for one site of a surface, and its other groups only cap the bonds that would go on into the solid. It's free in the gas, so it lacks the solid's stiffness, crowding and neighbouring sites, and a cap that bends round and binds can set a value or a trend. Each molecule is taken as a monomer, though some dimerise, as many of Al's do. The entropies and rates are those of two free molecules, so they don't give a chance of sticking to a surface. The reaction was listed by rule, so the same pair may react faster in another way, and its molecules may never have been made. A complex may be held by a cap, and needn't be the lowest. Formulas show which atoms were joined at the start, and no multiple bonds.", "method": {"program": "PySCF 2.15.1, in Gaussian basis sets with density fitting. Elements beyond Kr have scalar-relativistic core potentials, and lighter ones no relativity.", "search": "The learned potential OrbMol-v2 searched each molecule's shapes, conformers and spins. It sought the path from random guesses with the bonds half made, and by drawing the free molecules together, and followed each saddle down on both sides. Isomers of one complex are taken to interconvert freely.", "structures": "The lowest few forms of each molecule and the lowest path's saddles were relaxed in ωB97X-D3(BJ), in def2-TZVP with def2-SVP on C and H. So were that path's intermediates, and the reactants' complex and the deepest one where the potential binds them by over 34 kJ/mol, in one whole spin. That functional also gave the harmonic vibrations (by finite differences), the dipoles, the Mayer bond orders and the Hirshfeld charges, whose free atoms are spherical, spin-restricted Hartree–Fock ones.", "energies": "Single points on those structures in def2-TZVPD, with no counterpoise correction. ωB97M-V is the main method, and each molecule has the spin that is lowest in it. Open shells are unrestricted, and so is a singlet saddle, pair's complex or molecule with a partly filled d shell, where ωB97X-D3(BJ) finds that lower. Those states were tested for stability only in that functional, from which the others start. The d⁰ molecules of Cr, Ru and Os were tested too, unless a doubt says otherwise, but are taken as open shells only where all four functionals prefer that by 8 kJ/mol or more, since exact exchange favours it. Other singlet molecules are restricted and untested. r²SCAN has no exact exchange, and usually puts barriers too low. Spin–orbit coupling is left out, but for the levels of free O, OH and halogen atoms, which are from separate first-order PBE0 runs in our DFT code.", "thermal_terms": "Ideal gases at 1 bar, of rigid rotors with unscaled harmonic vibrations, each in one conformer. The entropy of modes under about 100 cm⁻¹ is damped by Grimme's formula. All the methods share these terms.", "rates": "Transition-state theory from the free reactants over each saddle, with Eckart's tunnelling. That is in series with their meeting, as hard spheres 5 Å across, and with the products' parting, by detailed balance with such a meeting (or for a single product, with its falling apart at kT/h). They're forward rates, in the limit of high pressure, with any complex in a steady state. An error of 10 kJ/mol changes one eightfold at 300 °C. The shared entropies' error can be tenfold too, and isn't in the spread."}, "known_errors": ["Against measurements on small molecules, ωB97M-V missed three of our five marks. Its reaction enthalpies are off by 7 kJ/mol on average (8%) in 27 cases with no transition metal, which passed, and by 20 (24%) in 14 with one, which missed. Its 16 rates of abstraction are off threefold on average, which passed. Its 12 other rates are off twentyfold, and their changes between like cases by 106%, which missed. The worst are its only two of transition metals: Ti(NMe2)4 with NH3 is ten million times too slow, for no known reason, and Fe(CO)4 with H2, which changes spin, 20,000 times too fast. Its 20 activation energies are off by 7 kJ/mol (42%), which missed. In that order CCSD(T), which lacks that Ti case, is off by 6%, 16%, elevenfold, eightfold and 21%. Four more cases have no calculated rate. Nearly all the rates are of silanes and germanes, and none is of Mo, W, Ru, Rh or Ir, nor of an exchange between centres, a silylation, an addition to an oxo or a transfer of O.", "In 47 random cases with a rate, most of them small, a separate search from other random starts gave one over ten times higher in 1 (2%), by 300,000 times, and over ten times lower in 2.", "DFT refines only the potential's lowest saddle for a stage, unless that fails. ", "No site's model was checked against a measurement on a surface. So a small difference between two sites may be chance."], "molecules": {"Si(CH3)2(N(CH3)2)2": {"spin": "singlet", "reacting_bonds": ["Si–N 1.73 Å, order 1.09"], "charges_e": ["Si +0.43"], "dipole_D": 0.1, "symmetry_number": 2}, "Si(CH3)(OSiH3)3": {"spin": "singlet", "reacting_bonds": ["Si–C 1.84 Å, order 1.22"], "charges_e": ["Si +0.57"], "dipole_D": 0.15, "symmetry_number": 3}, "Si(CH3)3(N(CH3)2)": {"spin": "singlet", "reacting_bonds": ["Si–C 1.88 Å, order 1.14"], "charges_e": ["Si +0.41"], "dipole_D": 0.31, "symmetry_number": 1}, "Si(OSiH3)3(N(CH3)2)": {"spin": "singlet", "reacting_bonds": ["Si–N 1.69 Å, order 1.21"], "charges_e": ["Si +0.57"], "dipole_D": 1.27, "symmetry_number": 1}}, "reaction_enthalpy_at_298_K_kJ_mol": {"ωB97M-V": 4.8, "PW6B95-D3(BJ)": 7.0, "PBE0-D3(BJ)": 4.5, "r²SCAN-D4": 3.8, "range": "3.2 kJ/mol, of values near zero", "signs": "agree"}, "of_which_zero_point_kJ_mol": -0.9, "reaction_entropy_at_298_K_J_mol_K": 20.4, "ωB97M-V_reaction_free_energy_at_1_bar_kJ_mol": {"100 °C": -2.6, "200 °C": -4.4, "300 °C": -6.2, "400 °C": -8.0}, "paths": [{"whole_spin": "singlet", "tries": 224, "path": "The lowest found. A lower one may exist.", "stages": [{"imaginary_mode_cm-1": "240i", "enthalpy_over_the_free_reactants_at_298_K_kJ_mol": {"ωB97M-V": 219.7, "PW6B95-D3(BJ)": 214.8, "PBE0-D3(BJ)": 226.0, "r²SCAN-D4": 228.3, "range": "13.5 kJ/mol, 6% of their mean size", "signs": "agree"}, "of_which_zero_point_kJ_mol": 16.5, "entropy_at_298_K_J_mol_K": -263.8, "parting": ["Si–N 1.98 Å, order 0.60", "Si–C 2.47 Å, order 0.32"], "forming": ["Si–C 2.20 Å, order 0.66", "Si–N 1.81 Å, order 0.85"], "charge_on_the_first_reactants_atoms_e": 0.15, "structure_Å": "C 0.00 0.00 0.00; H 0.83 0.71 0.05; H -0.84 0.47 -0.53; H 0.30 -0.90 -0.54; N -0.43 -0.38 1.37; C 0.72 -1.01 2.07; H 1.56 -0.30 2.15; H 0.42 -1.33 3.07; H 1.06 -1.88 1.49; Si -1.95 -1.65 1.43; C -1.83 -3.26 2.43; H -0.93 -3.31 3.06; H -2.69 -3.32 3.11; H -1.85 -4.15 1.78; C -3.59 -0.93 0.84; H -3.44 -0.10 0.13; H -4.16 -1.70 0.31; H -4.19 -0.53 1.66; N -1.48 -2.41 -0.15; C -1.93 -2.03 -1.47; H -2.38 -2.89 -2.00; H -1.10 -1.66 -2.11; H -2.69 -1.24 -1.43; C -0.43 -3.40 -0.26; H -0.78 -4.30 -0.80; H 0.45 -3.02 -0.84; H -0.06 -3.72 0.72; C -2.27 -0.75 3.42; H -3.21 -1.32 3.47; H -2.60 0.23 3.79; H -1.62 -1.19 4.19; Si -0.96 1.05 2.35; O 0.01 2.21 1.64; Si 1.04 3.28 2.35; H 2.20 2.57 2.95; H 0.36 4.08 3.41; H 1.53 4.19 1.29; O -2.42 1.64 1.95; Si -2.79 2.93 0.98; H -2.29 2.70 -0.40; H -4.27 3.03 0.95; H -2.22 4.19 1.52; O -0.36 1.16 3.86; Si -0.36 0.84 5.46; H 0.56 1.83 6.09; H 0.17 -0.53 5.71; H -1.71 0.97 6.05"}], "lowest_complexes_found": [{"what": "the products' complex", "enthalpy_over_the_free_reactants_at_298_K_kJ_mol": {"ωB97M-V": -24.7, "PW6B95-D3(BJ)": -25.4, "PBE0-D3(BJ)": -22.4, "r²SCAN-D4": -20.2, "range": "5.2 kJ/mol, 22% of their mean size", "signs": "agree"}, "entropy_at_298_K_J_mol_K": -198.9, "parting": ["Si–N 5.93 Å, order 0.00", "Si–C 4.29 Å, order 0.00"], "forming": ["Si–C 1.87 Å, order 1.17", "Si–N 1.69 Å, order 1.25"], "charge_on_the_first_reactants_atoms_e": 0.1}]}], "rates": {"°C": [100, 200, 300, 400], "log10_rate_constant_cm3_per_molecule_and_s": {"ωB97M-V": [-50.8, -44.0, -39.5, -36.3], "PW6B95-D3(BJ)": [-50.1, -43.4, -39.0, -35.9], "PBE0-D3(BJ)": [-51.7, -44.7, -40.1, -36.8], "r²SCAN-D4": [-52.0, -44.9, -40.3, -37.0], "range": [1.9, 1.5, 1.3, 1.1]}, "ωB97M-V_log10_chance_per_collision": [-41.2, -34.4, -30.0, -26.8], "ωB97M-V_limited_at_300_°C_by": "a saddle", "ωB97M-V_tunnelling_factor_at_the_highest_saddle": [1.0, 1.0, 1.0, 1.0]}, "run_times": ["search over shapes, conformers and spins, with the learned potential OrbMol-v2, 2 runs (25 to 27 atoms): 79 to 131 s each on 16 vCPUs (AMD EPYC, Intel Xeon).", "ωB97X-D3(BJ) relaxations and vibrations, and single points in four functionals, in PySCF, 2 runs (22 to 27 atoms): 660 to 2,065 s each on 8 vCPUs (AMD EPYC).", "search over shapes, conformers and spins, with the learned potential OrbMol-v2, 2 runs (20 to 22 atoms): 74 to 109 s each on 4 vCPUs (AMD EPYC).", "ωB97X-D3(BJ) relaxations and vibrations, and single points in four functionals, in PySCF, 2 runs (20 to 25 atoms): 697 to 3,563 s each on 16 vCPUs (AMD EPYC).", "search for a reaction's path, with the learned potential OrbMol-v2 (47 atoms): 3,987 s on 16 vCPUs (AMD EPYC).", "ωB97X-D3(BJ) saddle search and vibrations, and single points in four functionals, in PySCF (47 atoms): 12,578 s on 32 vCPUs (Intel Xeon).", "ωB97X-D3(BJ) relaxation of a complex, its vibrations, and single points in four functionals, in PySCF (47 atoms): 13,531 s on 32 vCPUs (AMD EPYC).", "search for a reaction's path, with the learned potential OrbMol-v2 (47 atoms): 2,250 s on 32 vCPUs (AMD EPYC)."]}